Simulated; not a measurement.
{"formula": "Ba5Pd2Bi", "space_group": "I4/mcm", "property": "plasma frequency and Fermi velocity", "method": {"name": "r²SCAN", "program": "The DFT code and BoltzTraP2 26.3.1", "known_error": "In our tests on 28 metals, its plasma frequencies missed the measured ones by 13% in the median and were mostly too high, most of all in the magnets Fe and FeSn, at 1.7 and 2.6 times the measured."}, "notes": ["BoltzTraP2 interpolated the bands from 1608 irreducible k-points. The sums over the Fermi surface are at 300 K, without spin–orbit coupling. The plasma frequency is Drude's, unscreened. All electrons are taken to have one mean free path λ, which isn't calculated. Correlations that make electrons heavier are left out.", "These are the figures of the magnetic order that is given, and can change much with that order."], "caution": "The crystal's structure or ground state is in some doubt; see the notes after the results.", "structure": {"cell": {"a": 8.846, "c": 15.628}, "sites": [["Ba", "4c", 0, 0, 0], ["Ba", "16l", 0.1651, 0.6651, 0.1362], ["Pd", "8h", 0.3756, 0.8756, 0], ["Bi", "4a", 0, 0, 0.25]], "relaxed_in": "r²SCAN", "starting_structure": "a guess, made by putting other elements into another crystal's structure, and relaxing or resizing it with learned potentials"}, "values": {"plasma_frequency_eV": 1.68, "rms_fermi_velocity_1e5_m_per_s": 2.23, "resistivity_times_mean_free_path_1e-16_ohm_m2": 42.2, "lowest_plasma_frequency_eV": 1.28, "highest_plasma_frequency_eV": 1.85, "resistivity_times_mean_free_path_along_best_axis_1e-16_ohm_m2": 35.4, "resistivity_times_mean_free_path_along_worst_axis_1e-16_ohm_m2": 68.1, "spin_polarisation_of_current_percent": -3}, "ground_state": {"method": "r²SCAN", "program": "dft", "energy_above_hull_meV_per_atom": 37, "magnetic_order": "ferromagnetic", "kind_of_order_is_decided_in_this_method": false}, "notes_on_the_results": {"notes": ["The plasma frequency is 1.85 eV in the ab plane and 1.28 along c, with a root mean square of 1.68.", "The resistivity times λ is 35.4 × 10⁻¹⁶ Ω m² in the ab plane and 68.1 along c, with a harmonic mean of 42.2.", "The mean plasma frequency is 1.17 eV for the majority spin and 1.21 eV for the minority spin, which add in squares. In these sums the two spins have 0.42 and 0.41 states per eV and atom, with root-mean-square velocities of 2.18 and 2.28 × 10⁵ m/s. With one relaxation time, the current's spin polarisation is 3%, in favour of the minority spin.", "The remaining notes are on the crystal's structure and ground state.", "The magnetic order is undecided, since a rougher run with opposed spins, which are slight within the atomic spheres, ended near or below parallel spins and wasn't followed up. DFT often gives a metal weak moments that the real one lacks, so this one's may not be real."]}, "run_times": {"this_property": ["r²SCAN single point with band energies, 15 runs (16 atoms, 144 k-points, spin-polarised): from 22 s (bands at 20 k-points) to 2.5 min (bands at 320 k-points) on 16 vCPUs, summing to 20 min.", "BoltzTraP2, band interpolation and Boltzmann transport, 6 runs (16 atoms): from 3 s (15 bands, 20 irreducible k-points) to 21 s (16 bands, 1,608 irreducible k-points) on 4 vCPUs (AMD EPYC), summing to 42 s.", "Together these used 5.3 vCPU-hours."]}}